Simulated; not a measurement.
{"series": "Adsorption of SiCl4 on wurtzite ZnO(10-10)", "what_changes": "how the surface is ended", "about": "These values are gathered from the members' own records, and the series may have further members that aren't given here. A pair of members is compared in the methods that have both. The methods disagree on it if two put it in opposite orders, each by more than any stated margin, and it's otherwise too close to tell if one is within that margin. Signs are counted likewise. A percentage is null where the mean size is within the margin. Agreement between methods doesn't show that they're right.", "quantities": [{"quantity": "adsorption energy, in eV", "methods_and_checks": ["Plane-wave PAW DFT, with one adsorbate in a periodic slab's cell. A learned potential proposed the poses, r²SCAN+rVV10 relaxed the best, and the other functionals took its lowest structure, which they relaxed again on metals and left as it was elsewhere, so another form may be lower in them. Each value is for the lowest structure found in which the adsorbate stays whole, counted from the clean slab and the free adsorbate, and is negative for binding. A member that reacted in every start, or in effect in its lowest structure, is missing. Reactions weren't searched for and no barrier was calculated, so a member with no remark on a lower product may be only metastable too. Members can also differ in their cell, as each one's coverage shows, and unlike surfaces in their slab's thickness and in how fully they're ended."], "members": [{"member": "bare wurtzite ZnO(10-10)", "note": "0.7 per nm²; Cl partly bonded to the surface's Zn at 2.69 Å; the search also met a lower product of a reaction, at -2.75 eV in r²SCAN+rVV10; its class is unchecked against measurements", "r²SCAN+rVV10": -0.72, "rev-vdW-DF2": -0.54, "RPBE-D3": -0.52, "HSE06-D3": -0.78, "ωB97M-V": -0.7}, {"member": "fluorinated wurtzite ZnO(10-10), with 11.9 F per nm²", "note": "0.7 per nm²; no bond to the surface; counted from a metastable form of the clean slab; the search also met a lower product of a reaction, at -1.74 eV in r²SCAN+rVV10; its class is unchecked against measurements", "r²SCAN+rVV10": -0.54, "rev-vdW-DF2": -0.37, "RPBE-D3": -0.36, "HSE06-D3": -0.56, "ωB97M-V": -0.53}, {"member": "hydroxylated wurtzite ZnO(10-10), with 3.0 terminal OH, 3.0 bridging OH and 3.0 H₂O per nm²", "note": "0.7 per nm²; Si bonded to the surface's O at 1.75 Å, hydrogen-bonded, with 1 Si–Cl bond much stretched, with 1 O–H bond of the slab opened; the search also met a lower product of a reaction, at -1.76 eV in r²SCAN+rVV10; its class is unchecked against measurements; its own record has a doubt", "r²SCAN+rVV10": -0.87, "rev-vdW-DF2": -0.37, "RPBE-D3": -0.18, "HSE06-D3": -0.86, "ωB97M-V": -0.94}], "agreement": {"margin": 0.05, "all methods": {"on_each_member's_sign": {"agree": 3, "disagree": 0}, "on_each_pair's_order": {"agree": 1, "disagree": 2}}, "rev-vdW-DF2 against r²SCAN+rVV10": {"on_each_member's_sign": {"agree": 3, "disagree": 0}, "on_each_pair's_order": {"agree": 1, "disagree": 1, "too_close_to_tell": 1}, "mean_difference": 0.283, "mean_absolute_difference_as_percent_of_the_mean_size": 39.9, "mean_absolute_difference_in_changes_between_members_as_percent_of_their_mean_size": 100.0}, "RPBE-D3 against r²SCAN+rVV10": {"on_each_member's_sign": {"agree": 3, "disagree": 0}, "on_each_pair's_order": {"agree": 1, "disagree": 2}, "mean_difference": 0.357, "mean_absolute_difference_as_percent_of_the_mean_size": 50.2, "mean_absolute_difference_in_changes_between_members_as_percent_of_their_mean_size": 154.5}, "HSE06-D3 against r²SCAN+rVV10": {"on_each_member's_sign": {"agree": 3, "disagree": 0}, "on_each_pair's_order": {"agree": 3, "disagree": 0}, "mean_difference": -0.0233, "mean_absolute_difference_as_percent_of_the_mean_size": 4.2, "mean_absolute_difference_in_changes_between_members_as_percent_of_their_mean_size": 21.2}, "ωB97M-V against r²SCAN+rVV10": {"on_each_member's_sign": {"agree": 3, "disagree": 0}, "on_each_pair's_order": {"agree": 3, "disagree": 0}, "mean_difference": -0.0133, "mean_absolute_difference_as_percent_of_the_mean_size": 4.7, "mean_absolute_difference_in_changes_between_members_as_percent_of_their_mean_size": 27.3}}}]}